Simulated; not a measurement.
{"formula": "Ag3Ga2AlSe6", "space_group": "I-4", "property": "phonon spectrum", "method": {"name": "harmonic phonons by finite displacements in r²SCAN", "program": "The DFT code for the forces and phonopy 4.13 for the interpolation, with our own scripts for the force constants and sums", "known_error": "In our tests of r²SCAN on insulators without moments, the highest optical frequency at Γ, without any longitudinal shift, was typically 1.3% from the measured one (91 crystals) and the entropy at 298 K 1.2% (62), with nine in ten within about 6 and 4%, but one soft polar mode was 30% too low."}, "notes": ["The force constants are from frozen waves at 4 distinct wavevectors, on a superlattice that is at least 12 Å across.", "The LO–TO splitting is from Born charges and ε∞ found by perturbation theory with r²SCAN.", "The optical frequencies at Γ are without the shift of the longitudinal modes.", "The sums over the modes are given whether or not the crystal survives to each temperature, and leave out anharmonicity and thermal expansion.", "An instability between the calculated wavevectors could be missed, as could a weak one to a uniform strain.", "The Debye temperature is that of a Debye spectrum with the same mean frequency, and can lie far from the usual one, which rests on the sound waves.", "The dispersion's lines are in the reciprocal axes of the conventional cell, and run from Γ up to the wave that doubles the primitive cell. A point with * is interpolated, which is least sure for the lowest branches, and can make a real mode imaginary. At ζ = 0 the longitudinal modes have their shift for that direction.", "Wavevectors q are in the reciprocal axes of the conventional cell.", "The remaining notes are on the crystal's structure and ground state.", "r²SCAN puts Cu's and Ag's filled d levels too high, so such a compound's gap is typically 0.6 to 1.1 eV too narrow, and can close."], "values": {"has_imaginary_modes": false, "highest_frequency_cm-1": 364, "optical_frequencies_at_gamma_cm-1": [24, 24, 25, 25, 26, 26, 42, 42, 43, 43, 44, 44, 49, 49, 54, 57, 74, 74, 80, 81, 81, 83, 86, 86, 131, 131, 134, 137, 137, 138, 138, 141, 147, 149, 150, 151, 151, 151, 152, 152, 152, 153, 153, 154, 161, 173, 182, 183, 196, 198, 208, 237, 237, 237, 240, 240, 242, 242, 243, 246, 246, 252, 256, 346, 351, 351, 355, 355, 358], "highest_longitudinal_frequency_at_gamma_cm-1": 363, "frequencies_at_zone_boundary_cm-1": {"q = (0, 0, 1)": [17, 17, 18, 18, 26, 26, 30, 30, 31, 31, 33, 33, 45, 46, 48, 48, 52, 53, 58, 61, 72, 72, 82, 82, 85, 85, 107, 117, 131, 131, 137, 137, 138, 138, 149, 150, 150, 150, 151, 151, 152, 152, 152, 153, 153, 153, 156, 160, 176, 176, 189, 190, 203, 205, 238, 238, 240, 240, 240, 241, 241, 246, 246, 249, 254, 260, 351, 351, 355, 355, 358, 359], "q = (1/2, 0, 1/2)": [29, 32, 33, 34, 34, 34, 38, 39, 40, 46, 47, 47, 56, 58, 58, 63, 64, 65, 70, 72, 74, 78, 85, 85, 98, 100, 104, 112, 116, 119, 125, 130, 130, 132, 133, 134, 134, 137, 138, 154, 154, 155, 160, 161, 161, 163, 165, 165, 180, 181, 181, 197, 200, 200, 235, 235, 236, 237, 240, 244, 245, 245, 248, 251, 252, 258, 338, 339, 355, 356, 363, 364], "q = (1/2, 1/2, 0)": [31, 31, 32, 32, 32, 32, 39, 39, 40, 40, 41, 41, 45, 47, 47, 47, 48, 49, 72, 74, 75, 78, 79, 79, 111, 112, 112, 116, 116, 122, 136, 138, 139, 140, 141, 141, 146, 146, 146, 147, 148, 148, 151, 153, 153, 153, 158, 159, 191, 192, 192, 194, 195, 195, 237, 239, 239, 240, 240, 243, 244, 245, 246, 248, 248, 249, 346, 346, 353, 357, 358, 362]}, "dispersion_cm-1": {"(ζ, 0, 0)": {"ζ = 0": [0, 0, 0, 24, 24, 25, 25, 26, 26, 42, 42, 43, 43, 44, 45, 49, 49, 54, 57, 74, 74, 80, 81, 81, 83, 86, 87, 131, 132, 134, 137, 137, 138, 140, 141, 147, 149, 150, 151, 151, 151, 151, 152, 152, 153, 154, 156, 161, 173, 182, 183, 195, 198, 208, 237, 237, 239, 240, 242, 242, 243, 245, 246, 252, 256, 256, 346, 351, 355, 355, 358, 363], "ζ = 1/2*": [30, 30, 33, 34, 34, 36, 37, 40, 40, 46, 47, 47, 56, 57, 58, 63, 64, 65, 70, 73, 74, 79, 85, 85, 97, 101, 102, 112, 116, 119, 125, 129, 130, 132, 133, 134, 134, 136, 138, 154, 154, 155, 160, 161, 161, 163, 165, 165, 180, 180, 181, 197, 200, 200, 235, 235, 236, 237, 241, 244, 245, 245, 248, 251, 252, 258, 338, 339, 355, 356, 363, 364], "ζ = 1": [17, 17, 18, 18, 26, 26, 30, 30, 31, 31, 33, 33, 45, 46, 48, 48, 52, 53, 58, 61, 72, 72, 82, 82, 85, 85, 107, 117, 131, 131, 137, 137, 138, 138, 149, 150, 150, 150, 151, 151, 152, 152, 152, 153, 153, 153, 156, 160, 176, 176, 189, 190, 203, 205, 238, 238, 240, 240, 240, 241, 241, 246, 246, 249, 254, 260, 351, 351, 355, 355, 358, 359]}, "(ζ, ζ, 0)": {"ζ = 0": [0, 0, 0, 24, 24, 25, 25, 26, 26, 42, 42, 43, 43, 44, 45, 49, 49, 54, 57, 74, 74, 80, 81, 81, 83, 86, 87, 131, 132, 134, 137, 137, 138, 140, 141, 147, 149, 150, 151, 151, 151, 151, 152, 152, 153, 154, 156, 161, 173, 182, 183, 195, 198, 208, 237, 237, 239, 240, 242, 242, 243, 245, 246, 252, 256, 256, 346, 351, 355, 355, 358, 363], "ζ = 1/4*": [26, 28, 31, 31, 33, 33, 34, 35, 35, 36, 46, 47, 50, 51, 53, 55, 56, 61, 69, 73, 74, 78, 80, 82, 86, 106, 107, 120, 123, 125, 127, 130, 132, 133, 136, 141, 145, 145, 146, 148, 150, 151, 156, 157, 158, 160, 160, 167, 177, 184, 184, 197, 199, 204, 236, 238, 239, 240, 241, 242, 243, 245, 246, 251, 252, 255, 341, 345, 355, 356, 361, 363], "ζ = 1/2": [31, 31, 32, 32, 32, 32, 39, 39, 40, 40, 41, 41, 45, 47, 47, 47, 48, 49, 72, 74, 75, 78, 79, 79, 111, 112, 112, 116, 116, 122, 136, 138, 139, 140, 141, 141, 146, 146, 146, 147, 148, 148, 151, 153, 153, 153, 158, 159, 191, 192, 192, 194, 195, 195, 237, 239, 239, 240, 240, 243, 244, 245, 246, 248, 248, 249, 346, 346, 353, 357, 358, 362]}, "(0, 0, ζ)": {"ζ = 0": [0, 0, 0, 24, 24, 25, 25, 26, 26, 42, 42, 43, 43, 44, 45, 49, 49, 54, 57, 74, 74, 80, 81, 81, 83, 86, 86, 131, 131, 134, 137, 137, 138, 138, 141, 149, 150, 151, 151, 151, 151, 151, 152, 153, 153, 154, 156, 162, 173, 182, 183, 195, 198, 208, 237, 237, 240, 240, 240, 242, 242, 246, 246, 252, 252, 260, 351, 351, 355, 355, 358, 359], "ζ = 1/2*": [10, 10, 18, 22, 22, 26, 26, 27, 27, 36, 36, 42, 45, 47, 47, 47, 51, 53, 57, 68, 73, 73, 81, 81, 85, 85, 96, 126, 131, 131, 137, 137, 138, 138, 146, 149, 150, 150, 150, 151, 152, 152, 152, 153, 153, 154, 155, 161, 174, 179, 186, 193, 200, 207, 237, 237, 240, 240, 240, 242, 242, 246, 246, 250, 254, 260, 351, 351, 355, 355, 358, 359], "ζ = 1": [17, 17, 18, 18, 26, 26, 30, 30, 31, 31, 33, 33, 45, 46, 48, 48, 52, 53, 58, 61, 72, 72, 82, 82, 85, 85, 107, 117, 131, 131, 137, 137, 138, 138, 149, 150, 150, 150, 151, 151, 152, 152, 152, 153, 153, 153, 156, 160, 176, 176, 189, 190, 203, 205, 238, 238, 240, 240, 240, 241, 241, 246, 246, 249, 254, 260, 351, 351, 355, 355, 358, 359]}}, "density_of_states": {"bin_width_cm-1": 20, "percent_of_modes": [0, 13, 11, 7, 4, 4, 11, 13, 5, 5, 2, 5, 11, 0, 0, 0, 0, 6, 2]}, "mean_frequency_cm-1": 149, "mean_frequency_by_element_cm-1": {"Ag": 72, "Ga": 173, "Al": 307, "Se": 152}, "debye_temperature_of_the_mean_frequency_K": 285, "widest_gap_cm-1": 78, "branch_groups": [{"branches": 54, "range_cm-1": [0, 208], "kinetic_energy_percent": {"Se": 54, "Ag": 33, "Ga": 11}}, {"branches": 12, "range_cm-1": [235, 260], "kinetic_energy_percent": {"Ga": 52, "Se": 48}}, {"branches": 6, "range_cm-1": [338, 364], "kinetic_energy_percent": {"Al": 81, "Se": 18}}], "zero_point_energy_meV_per_atom": 27.6, "vibrational_free_energy_meV_per_atom": {"50 K": 26, "100 K": 20, "200 K": -6, "298 K": -42, "600 K": -196, "1000 K": -460}, "vibrational_entropy_J_per_K_mol_atoms": {"50 K": 7.6, "100 K": 17.0, "200 K": 30.8, "298 K": 39.9, "600 K": 56.9, "1000 K": 69.5}, "isochoric_heat_capacity_J_per_K_mol_atoms": {"50 K": 10.1, "100 K": 17.1, "200 K": 22.1, "298 K": 23.6, "600 K": 24.6, "1000 K": 24.8}, "isochoric_specific_heat_at_298_K_J_per_g_K": 0.293, "mean_on_site_force_constant_N_per_m": {"Ag": 46, "Ga": 150, "Al": 165, "Se": 132}, "rms_displacement_along_one_axis_at_298_K_Å": {"Ag": 0.181, "Ga": 0.114, "Al": 0.112, "Se": 0.123}, "rms_displacement_along_one_axis_at_0_K_Å": {"Ag": 0.056, "Ga": 0.045, "Al": 0.053, "Se": 0.045}, "rms_displacement_by_axis_at_298_K_Å": {"Ag": {"c": 0.187, "perpendicular to c": 0.178}, "Ga": {"c": 0.115, "perpendicular to c": 0.114}, "Al": {"c": 0.113, "perpendicular to c": 0.112}, "Se": {"c": 0.134, "perpendicular to c": 0.117}}}, "structure": {"cell": {"a": 6.013, "c": 32.902}, "sites": [["Ag", "2a", 0, 0, 0], ["Ag", "2c", 0, 0.5, 0.25], ["Ag", "4e", 0, 0, 0.3341], ["Ag", "4f", 0, 0.5, 0.5832], ["Ga", "2b", 0, 0, 0.5], ["Ga", "2d", 0, 0.5, 0.75], ["Ga", "4e", 0, 0, 0.1667], ["Al", "4f", 0, 0.5, 0.0832], ["Se", "8g", 0.2147, 0.2506, 0.1244], ["Se", "8g", 0.2151, 0.251, 0.4581], ["Se", "8g", 0.2182, 0.2505, 0.7918]], "relaxed_in": "r²SCAN", "starting_structure": "a guess, made by putting other elements into another crystal's structure, and relaxing or resizing it with learned potentials"}, "ground_state": {"method": "r²SCAN", "program": "dft", "energy_above_hull_meV_per_atom": 0, "magnetic_order": "none"}, "notes_on_the_results": {"notes": ["The zone's boundary is listed only where a wave doubles the cell. The softest mode there has 49% of its kinetic energy on Ag and 41% on Se, and moves the atoms mostly perpendicular to c. Ag moves furthest."]}, "run_times": {"this_property": ["r²SCAN single point, 172 runs: from 25 s (24 atoms, 72 k-points) to 2.3 min (48 atoms, 36 k-points) on 16 vCPUs (AMD EPYC), summing to 3.8 h.", "r²SCAN DFPT permittivity and Born charges with their ground state (24 atoms, 49 k-points, further k-points of its own for the field's response): 2.6 min on 16 vCPUs (AMD EPYC).", "phonopy, phonon spectrum and thermal properties from given force constants (24 atoms): 8 s on 4 vCPUs (AMD EPYC).", "phonopy, phonon density of states from given force constants (24 atoms): 4 s on 4 vCPUs (AMD EPYC).", "phonopy, phonon dispersion from given force constants (24 atoms): 2 s on 4 vCPUs (AMD EPYC).", "Together these used 61 vCPU-hours."]}}